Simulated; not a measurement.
{"formula": "Mn3PdP2", "space_group": "Pmc2_1", "property": "magnetic ground state among collinear orders", "method": {"name": "r²SCAN", "program": "dft", "known_error": "On metals of V to Ni other than oxides and halides in our tests, it told rightly whether a magnet has a net moment or is an antiferromagnet in 82 of 96, made strong magnets' net moments 14% too large on average, and gave moments to 13 of 22 that have no magnetic order. Its competing phases and elements may have used any of our builds. Put on one zero, their energies agreed within 0.13 meV per atom in nine of ten, but about one magnetic run in fifty ended in another state."}, "notes": ["The moments are spins alone, and a site's is that within a sphere whose radius is about 0.4 of its atom's shortest bond.", "A label such as Mn1 counts that element's sites, in the structure's order.", "The polarisation is averaged over about 0.1 eV.", "Moments that are too large can reverse the polarisation's sign, as they do in iron.", "In our tests r²SCAN made most magnetic metals' net moments too large, a few by over half. A weak moment can be several times too large, and even a large one may not be real.", "r²SCAN's large moments on Mn made several metals' volumes over 5% too large in our tests."], "caution": "Some of these results are doubtful; see the notes after them.", "structure": {"cell": {"a": 3.696, "b": 7.288, "c": 6.305}, "sites": [["Mn", "2a", 0, 0.0856, 0], ["Mn", "2a", 0, 0.3171, 0.3941], ["Mn", "2b", 0.5, 0.426, 0.0603], ["Pd", "2b", 0.5, 0.174, 0.6799], ["P", "2a", 0, 0.3854, 0.7756], ["P", "2b", 0.5, 0.142, 0.2819]], "relaxed_in": "r²SCAN", "starting_structure": "a guess, made by putting other elements into another crystal's structure, and relaxing or resizing it with learned potentials"}, "values": {"magnetic_order": "ferrimagnetic", "kind_of_order_is_decided_in_this_method": true, "net_moment_μB_per_formula_unit": 5.02, "magnetisation_T": 0.69, "site_moments_μB": {"Mn1": 4.01, "Mn2": -3.0, "Mn3": 3.83, "Pd": 0.1, "P2": 0.04}, "spin_polarisation_at_fermi_level_percent": 64, "list_of_orders": [{"order": "the ground state's order (spins opposed in all of the Mn2–Mn3 pairs at 2.83 Å, all at 2.91 Å, all of the Mn1–Mn2 pairs at 3.01 Å and none of the Mn1–Mn3 pairs at 3.12 Å)", "energy_meV_per_magnetic_atom": -239}, {"order": "spins opposed in all of the Mn2–Mn3 pairs at 2.83 Å, all at 2.91 Å, half of the Mn1–Mn2 pairs at 3.01 Å and none of the Mn1–Mn3 pairs at 3.12 Å", "energy_meV_per_magnetic_atom": -220}, {"order": "spins opposed in none of the Mn2–Mn3 pairs at 2.83 Å, all at 2.91 Å, half of the Mn1–Mn2 pairs at 3.01 Å and all of the Mn1–Mn3 pairs at 3.12 Å", "energy_meV_per_magnetic_atom": -167}, {"order": "parallel spins", "energy_meV_per_magnetic_atom": 0}]}, "ground_state": {"method": "r²SCAN", "program": "dft", "energy_above_hull_meV_per_atom": 0}, "notes_on_the_results": {"notes": ["By their coarse meshes of k-points, the list's energies can be several meV off.", "Spins are opposed in all of the Mn2–Mn3 pairs at 2.83 Å and in all at 2.91 Å.", "This is the lowest state found from 60 collinear starts. The list's distances and energies, per Mn, are from rougher runs with fewer k-points, on one structure close to the final one. With the two compared states relaxed and with the full k-points, this state lies 198 meV per Mn below parallel spins. The list leaves out further states, from −157 up."]}}